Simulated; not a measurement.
{"formula": "LiRaYO3", "space_group": "Cmcm", "property": "Bader charges", "method": {"name": "r²SCAN, with Bader's analysis of the density", "program": "our DFT code", "known_error": "In our tests on over 100 crystals, our DFT code's and VASP's mean charges of an element differed by 0.01 e in the median, and by about 0.3 e at most, in perchlorates, where our DFT code's match a calculation with all the electrons."}, "notes": ["A Bader charge is not an oxidation state: in a salt it's usually smaller, and in an alloy it also counts how the atoms share the space.", "Our own script averages the atoms' charges, and gives any maximum of the density on a bond between two like atoms of a non-metal or metalloid to those atoms.", "The values leave out spin–orbit coupling.", "The remaining notes are on the crystal's structure and ground state.", "Nearly all the compounds of Ra from which the hull is built are copies of like elements' compounds, so a missing competing phase is likelier than usual.", "The gap in r²SCAN is typically 20 to 30% too narrow, by our tests."], "values": {"mean_charges_e": {"Li": 0.87, "Ra": 1.57, "Y": 2.15, "O": -1.53}, "mean_basin_volumes_Å3": {"Li": 2.8, "Ra": 26.9, "Y": 12.6, "O": 16.4}}, "structure": {"cell": {"a": 3.535, "b": 11.868, "c": 8.719}, "sites": [["Li", "4c", 0, 0.466, 0.25], ["Ra", "4c", 0, 0.7392, 0.25], ["Y", "4a", 0, 0, 0], ["O", "4c", 0, 0.051, 0.25], ["O", "8f", 0, 0.3827, 0.0634]], "relaxed_in": "r²SCAN", "starting_structure": "a guess, made by putting other elements into another crystal's structure, with its cell estimated from like compounds, by learned potentials and a fit to DFT's volumes"}, "ground_state": {"method": "r²SCAN", "program": "our DFT code", "energy_above_hull_meV_per_atom": 0, "magnetic_order": "none"}, "run_times": {"this_property": ["Our DFT code, r²SCAN single point with Bader charges (12 atoms, 288 k-points): 41 s on 4 vCPUs (Intel Xeon)."]}}